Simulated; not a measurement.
{"subject": "a clean grain boundary", "material": "Si (diamond)", "boundary": "Σ3 (110) twist boundary", "method": "Plane-wave PAW DFT in our DFT code, at 0 K, without vibrations or spin–orbit coupling. The cell is a periodic bicrystal of 96 atoms, with two equivalent boundaries about 16 Å apart. r²SCAN relaxed its atoms (to 0.01 eV/Å, from a shaken start in place of the program's test for saddles) and its third vector, with the other two held at r²SCAN's bulk lattice. The boundary's energy is the bicrystal's excess over the perfect crystal, on the same k-points in the plane. The work of separation is the energy to part one boundary into two faces in the same repeat, so it has no plastic work and no larger reconstruction. The faces are as the cut leaves them, and may keep part of the boundary. r²SCAN relaxed the faces on a coarser mesh, and their energy is on the bicrystal's. The values in HSE06 and PBEsol are single points on r²SCAN's structures, scaled evenly to each method's own bulk volume. The bicrystal's mesh has 8 k-points (4 in HSE06), a Gaussian smearing of 0.01 eV is extrapolated to none, and the smooth cutoff's middle is 450 eV in r²SCAN, 300 eV in HSE06 and 450 eV in PBEsol. The search for lower electronic states was on for these energies.", "search": "Potentials only proposed the structures. 992 trials, many with annealing, varied the grains' slide and the boundary's number of atoms, in repeats of up to 2 coincidence cells. Most ran on Tersoff's and Kumagai's potentials for silicon, scaled to this lattice, and the learned potential PET-MAD ranked the best. The first two searches, which were independent, ended on the same energy. r²SCAN relaxed 4 candidates, and this is the lowest that ended soundly, or the simplest within 0.003 J/m² plus 0.7% of it. The cut is the weakest that the potential found among 64 flat and wavy ones.", "lab_check": "Our energies of semiconductors' boundaries have no lab check, as we found no usable measurement in Si or Ge.", "our_tests": "These are of samples from all our crystals. Of 62 boundaries searched again, about three times as long and from other seeds, 4 fell by 3 to 5% in energy and no other by over 1%. In 30, grains 1.7 times as thick changed the energy by 1.3% on average (at most 6.5%), and the excess volume by 0.03 Å (10% of its mean). Relaxing 13 again, with no symmetry and the program's own tolerances and test for saddles, left 12 within 0.5%, while one grain of the other transformed. On six, VASP's r²SCAN was within 3% of our DFT code's in the work of separation, and in the energy within 4%, or 0.003 J/m² for a twin of 0.02.", "doubts": ["Its work of separation is an upper bound, as a larger repeat or a further search may find a weaker cut."], "geometry": {"disorientation_deg": 60.0, "lower_grain's_directions": {"x": "[1-12]", "y": "[1-1-1]"}, "r²SCAN_lattice_constants_A": [5.444, 5.444, 5.444], "in_series": ["twist on (110), at 70.5° (the twist angle)"]}, "boundary_energy_J_m2": {"r²SCAN": 0.727, "HSE06": 0.718, "PBEsol": 0.631}, "work_of_separation_J_m2": {"r²SCAN": 2.72, "HSE06": 2.76, "PBEsol": 2.59}, "agreement": "The methods agree on the sign of the boundary's energy, and span 13% of r²SCAN's value. The methods agree on the sign of the work of separation, and span 6% of r²SCAN's value.", "r²SCAN_plain_faces": {"about": "r²SCAN relaxed the perfect crystal's slab, 14 Å thick or more and in its smallest repeat, at the flat cut on this plane that the potential found weakest. Where the grains' planes differ, it's the mean of their two slabs. The work to those faces is the work of that cleaving less the boundary's energy.", "work_of_cleaving_the_perfect_crystal_J_m2": 3.44, "work_of_separation_to_those_faces_J_m2": 2.71}, "r²SCAN_form": {"about": "A bond joins atoms within 2.95 Å. An atom is disturbed if its nearest shells, of twelve or more atoms, lie, as a root mean square, over a tenth of the shortest bond from their places in either grain. A hole's radius is the distance from its middle to the nearest nucleus. Counts are for one boundary.", "excess_volume_A3_per_A2": 0.11, "repeat_in_coincidence_cells": 1, "repeat's_area_A2": 62.9, "the_boundary's_plane_is": "no mirror or glide plane", "disturbed_atoms_per_nm2": 38.2, "net_bonds_missing_per_nm2": -3.2, "bonds_cut_in_separation_per_nm2": 12.7, "shortest_distances_A": {"bicrystal": {"Si–Si": 2.28}, "bulk": {"Si–Si": 2.36}}, "roomiest_hole's_radius_A": {"bicrystal": 2.67, "bulk": 2.36}}, "r²SCAN_sites": {"about": "The 8 most disturbed of the boundary's unlike sites, and then the bulk's.", "columns": ["element", "height_over_the_boundary_A", "in_each_repeat", "bonds", "shortest_bond_A", "mean_bond_A", "voronoi_volume_A3"], "rows": [["Si", 1.2, 4, 5, 2.28, 2.46, 19.8], ["Si", 0.97, 4, 4, 2.36, 2.38, 22.3], ["Si", 1.03, 4, 4, 2.35, 2.36, 20.9], ["Si", 2.86, 4, 4, 2.35, 2.36, 20.3], ["Si", 3.11, 4, 4, 2.28, 2.33, 19.5], ["Si", 2.91, 4, 4, 2.35, 2.36, 20.3], ["Si", 4.93, 4, 4, 2.34, 2.35, 19.9], ["Si", 4.81, 4, 4, 2.36, 2.36, 20.2], ["Si", "bulk", null, 4, 2.36, 2.36, 20.2]]}, "band_edges_eV": {"about": "The bicrystal's levels are of its sampled k-points alone, which can miss their extremes by tenths of an eV, and a level within about 0.05 eV of an edge can't be told from it. The grains' edges are the perfect crystal's, aligned by the potentials at the atoms in their middles, and where the grains differ, the edge nearer to midgap is taken, and their offset alone narrows the cell's gap. A level beyond its edge, or a gap wider than the crystal's, comes from that sampling or the thin grains, and means only that no level was found in the gap there.", "r²SCAN": {"gap": 0.98, "the_perfect_crystal's_gap": 0.8, "highest_filled_level_over_the_valence_edge": -0.05, "lowest_empty_level_over_the_conduction_edge": 0.13}, "HSE06": {"gap": 1.35, "the_perfect_crystal's_gap": 1.14, "highest_filled_level_over_the_valence_edge": -0.05, "lowest_empty_level_over_the_conduction_edge": 0.16}, "PBEsol": {"gap": 0.67, "the_perfect_crystal's_gap": 0.49, "highest_filled_level_over_the_valence_edge": -0.05, "lowest_empty_level_over_the_conduction_edge": 0.12}}, "r²SCAN_other_forms": [{"repeat_in_coincidence_cells": 2, "boundary_energy_J_m2": 0.747, "excess_volume_A3_per_A2": 0.04}, {"repeat_in_coincidence_cells": 1, "boundary_energy_J_m2": 0.755, "excess_volume_A3_per_A2": -0.04}], "r²SCAN_structure": {"about": "The relaxed bicrystal, in Cartesian Å. One boundary lies at z = 15.51, and the other at about 0.", "cell": [[6.668, 0.0, 0.0], [0.0, 9.43, 0.0], [0.0, 0.0, 31.023]], "atoms": ["Si 4.78 3.55 0.97", "Si 5.22 5.87 0.97", "Si 0.59 8.96 1.03", "Si 2.74 0.47 1.03", "Si 2.52 2.81 1.20", "Si 0.81 6.62 1.20", "Si 5.98 2.73 2.86", "Si 4.02 6.70 2.86", "Si 3.89 9.05 2.91", "Si 6.11 0.38 2.91", "Si 1.50 3.56 3.11", "Si 1.83 5.87 3.11", "Si 4.93 3.53 4.81", "Si 5.08 5.90 4.81", "Si 2.78 0.38 4.87", "Si 0.55 9.05 4.87", "Si 2.71 2.73 4.93", "Si 0.62 6.70 4.93", "Si 6.06 2.76 6.74", "Si 3.94 6.67 6.74", "Si 6.11 0.40 6.79", "Si 3.89 9.03 6.79", "Si 1.72 5.89 6.84", "Si 1.62 3.54 6.84", "Si 4.95 3.54 8.67", "Si 5.05 5.89 8.67", "Si 0.56 9.03 8.72", "Si 2.77 0.40 8.72", "Si 0.61 6.67 8.77", "Si 2.73 2.76 8.77", "Si 3.95 6.70 10.58", "Si 6.05 2.73 10.58", "Si 3.89 9.05 10.65", "Si 6.11 0.38 10.65", "Si 1.74 5.90 10.70", "Si 1.59 3.53 10.70", "Si 5.16 5.87 12.40", "Si 4.84 3.56 12.40", "Si 2.78 0.38 12.60", "Si 0.55 9.05 12.60", "Si 0.68 6.70 12.65", "Si 2.65 2.73 12.65", "Si 4.14 6.62 14.31", "Si 5.86 2.81 14.31", "Si 6.08 0.47 14.48", "Si 3.93 8.96 14.48", "Si 1.89 5.87 14.55", "Si 1.45 3.55 14.55", "Si 4.78 5.87 16.48", "Si 5.22 3.55 16.48", "Si 2.74 8.96 16.54", "Si 0.59 0.47 16.54", "Si 0.81 2.81 16.72", "Si 2.52 6.62 16.72", "Si 5.98 6.70 18.38", "Si 4.02 2.73 18.38", "Si 6.11 9.05 18.42", "Si 3.89 0.38 18.42", "Si 1.50 5.87 18.62", "Si 1.83 3.56 18.62", "Si 5.08 3.53 20.32", "Si 4.93 5.90 20.32", "Si 2.78 9.05 20.38", "Si 0.55 0.38 20.38", "Si 0.62 2.73 20.45", "Si 2.71 6.70 20.45", "Si 6.06 6.67 22.26", "Si 3.94 2.76 22.26", "Si 6.11 9.03 22.30", "Si 3.89 0.40 22.30", "Si 1.62 5.89 22.36", "Si 1.72 3.54 22.36", "Si 5.05 3.54 24.18", "Si 4.95 5.89 24.18", "Si 0.56 0.40 24.23", "Si 2.77 9.03 24.23", "Si 0.61 2.76 24.28", "Si 2.73 6.67 24.28", "Si 6.05 6.70 26.09", "Si 3.95 2.73 26.09", "Si 3.89 0.38 26.16", "Si 6.11 9.05 26.16", "Si 1.59 5.90 26.21", "Si 1.74 3.53 26.21", "Si 5.16 3.56 27.91", "Si 4.84 5.87 27.91", "Si 0.55 0.38 28.11", "Si 2.78 9.05 28.11", "Si 0.68 2.73 28.16", "Si 2.65 6.70 28.16", "Si 5.86 6.62 29.82", "Si 4.14 2.81 29.82", "Si 3.93 0.47 30.00", "Si 6.08 8.96 30.00", "Si 1.89 3.55 30.06", "Si 1.45 5.87 30.06"]}, "run_times": ["search for the boundary's low forms, on Tersoff's potential for silicon (in LAMMPS) and the learned potential PET-MAD: 1,112 s on 16 vCPUs (AMD EPYC).", "search for the boundary's low forms, on Kumagai's potential for silicon (in LAMMPS) and the learned potential PET-MAD: 1,140 s on 16 vCPUs (AMD EPYC).", "r²SCAN relaxation of the bulk, in our DFT code (2 atoms): 4 s on 16 vCPUs (AMD EPYC).", "r²SCAN relaxation of one form of the boundary, with single points of it and of the perfect crystal, in our DFT code, 4 runs (96 to 204 atoms): 44 to 249 s each on 16 vCPUs (AMD EPYC, Intel Xeon).", "r²SCAN single points of the bicrystal and the perfect crystal, in our DFT code, 2 runs (96 atoms): 147 to 162 s each on 16 vCPUs (Intel Xeon).", "search for the weakest cut, on the learned potential PET-MAD (96 atoms): 68 s on 16 vCPUs (Intel Xeon).", "r²SCAN relaxation and single point of the cleaved cell, in our DFT code (96 atoms): 113 s on 16 vCPUs (AMD EPYC).", "HSE06 relaxation of the bulk, in our DFT code (2 atoms): 17 s on 16 vCPUs (AMD EPYC).", "HSE06 single points of the bicrystal and the perfect crystal, in our DFT code (96 atoms): 27 s on one H100.", "HSE06 single point of the cleaved cell, in our DFT code (96 atoms): 57 s on one H100.", "PBEsol relaxation of the bulk, in our DFT code (2 atoms): 4 s on 16 vCPUs (AMD EPYC).", "PBEsol single points of the bicrystal and the perfect crystal, in our DFT code (96 atoms): 52 s on 16 vCPUs (AMD EPYC).", "PBEsol single point of the cleaved cell, in our DFT code (96 atoms): 53 s on 16 vCPUs (AMD EPYC).", "r²SCAN single points of the bicrystal and the perfect crystal, in our DFT code (204 atoms): 175 s on 32 vCPUs (AMD EPYC).", "search for the perfect crystal's weakest flat cut, on the learned potential PET-MAD (16 atoms): 19 s on 8 vCPUs (AMD EPYC).", "r²SCAN relaxation and single point of the cleaved cell, in our DFT code (16 atoms): 70 s on 8 vCPUs (Intel Xeon)."]}